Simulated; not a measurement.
{"material": "R-3m RbDyO₂(0001) on I4/mmm Bi₂O₂Te(101)", "family": "junctions of semiconductors and insulators", "design": {"substrate": "Bi2O2Te", "film": "RbDyO2", "fit": 1}, "method": "One abrupt interface between two stoichiometric slabs in vacuum, at 0 K, with the film strained to the substrate. Indices are on the axes of each space group's standard setting. Each crystal was relaxed beforehand in r²SCAN+rVV10 in VASP. The learned potential PET-MAD ranked its faces and endings, and with D3 chose the arrangement, and but for magnetic metals and some other magnets set the film's thinning and inner displacements and each slab's far face, which DFT holds as they are. r²SCAN+rVV10 in our DFT code (PAW, 480 eV, dipole correction) relaxed up to 6 Å on each side of the interface, and the same atoms of each slab alone, for up to three pairs of endings. The values are those of the pair with the highest work of separation less the cost of its two cuts, which is the potential's less what the bare slabs gain in DFT. Band edges are those of the unstrained bulk crystals in HSE06, plus any spin–orbit shift, lined up by the atoms' potentials in each slab's middle, and followed to the interface along any field there. The spin–orbit shifts of Bi₂O₂Te are HSE06's own, on that build. They're how far the whole zone's edges move, against the mean potential, when the coupling is turned on. The spin–orbit shifts of RbDyO₂ are from r²SCAN in VASP.", "check_against_measurements": {"summary": "The valence offsets were compared with published measurements on 103 pairs, whatever face was measured, and the conduction offsets on 40, many of them derived from measured gaps. They were 0.91 and 0.93 eV off (root mean square). Half of the valence offsets were within 0.38 eV, but 19 missed by over 1 eV, and the worst by 3.9 eV. Sorted afterwards, those with a face that is said to be made neutral by a partly filled plane, or with a warning of a field, did no better than predicting no change, and those with a gap of over 6 eV were about 1.2 eV off. The work and the dipole are unchecked. About a fifth of the library was added after this comparison: most of its magnets, ordered alloys and semimetals, every crystal of over 24 atoms, and those with Pr, Nd or a noble gas.", "properties": {"valence offset": {"bar": "missed, with a mean error in a change of 0.92 eV, against a bar of 0.35 and 1.76 for predicting no change", "least_change_taken_as_resolved": "0.95 eV"}, "conduction offset": {"bar": "missed, with a mean error in a change of 0.70 eV, against a bar of 0.35 and 1.42 for predicting no change", "least_change_taken_as_resolved": "0.95 eV"}}}, "known_limit": "Where our DFT code holds a lanthanide's 4f shell in the core, it uses pslibrary's PAW files with an added f projector. That projector was set by agreement with VASP, so a repeat in VASP isn't wholly independent. Our DFT code often warns that a k-mesh, which is shifted off Γ, lacks the crystal's symmetry. For 107 bulk crystals with that warning, the HSE06 gaps were within 0.1 eV of VASP's. Its effect on the slabs is untested.", "warnings": ["The 4f electrons of Dy are held in the core, as for a trivalent atom, by pslibrary's PAW files with an added f projector that was set by agreement with VASP.", "Nothing tests how far the two crystals would react in time, or whether this interface could be grown. Other faces, endings or oxygen contents can give very different values."], "caution": "Some of these results are doubtful; see the notes after them.", "substrate": {"formula": "Bi2O2Te", "space_group": "I4/mmm", "lattice_lengths_A": [3.98, 3.98, 12.696], "face": "(101)", "cells_in_the_ending": 1, "outer_planes_before_relaxing": "Bi, O at 0.4 Å, Te at 1.3 Å, O at 2.3 Å", "on_the_relaxed_bare_face": "each element's outermost atom lies at a depth of 0.0 Å for Bi, 0.2 Å for O and 0.9 Å for Te", "hse06_gap_eV": 0.1, "r2scan_rvv10_gap_without_spin_orbit_coupling_eV": 0.18, "spin_orbit_coupling_included": true, "bare_ionisation_energy_eV": 4.18, "bare_electron_affinity_eV": 4.08}, "film": {"formula": "RbDyO2", "space_group": "R-3m", "lattice_lengths_A": [3.466, 3.466, 19.428], "face": "(0001)", "cells_in_the_ending": 2, "outer_planes_before_relaxing": "Rb, O₂ at 2.1 Å", "on_the_relaxed_bare_face": "each element's outermost atom lies at a depth of 0.0 Å for Rb, 1.8 Å for O and 2.9 Å for Dy", "note": "The lattice lengths are the unstrained crystal's, and the bare levels the strained film's.", "hse06_gap_eV": 5.04, "r2scan_rvv10_gap_without_spin_orbit_coupling_eV": 4.04, "spin_orbit_coupling_included": true, "bare_ionisation_energy_eV": 2.12, "bare_electron_affinity_eV": -2.92}, "fit": "8 cells of RbDyO₂(0001) on 3 of Bi₂O₂Te(101), with [5-1-40] along [1-3-1], in 79.4 Å² and 186 atoms; the film is strained by −0.6% and −4.0% in the plane and +1.2% along its normal", "values": {"valence_offset_eV": 0.16, "conduction_offset_eV": 5.1, "work_of_separation_J_per_m2": 0.27, "shortest_distance_across_A": 3.09, "interface_dipole_eV": -1.9, "alignment": "a broken gap (type III), with the lower conduction edge in Bi₂O₂Te and the higher valence edge in RbDyO₂"}, "standard_errors": {"valence_offset_eV": 0.2, "conduction_offset_eV": 0.2, "interface_dipole_eV": 0.2}, "definitions": {"valence_offset_eV": "The film's valence edge less the substrate's.", "conduction_offset_eV": "The film's conduction edge less the substrate's.", "work_of_separation_J_per_m2": "The energy to part the interface into two relaxed slabs, with the film still strained.", "shortest_distance_across_A": "The shortest distance between an atom of the substrate and one of the film.", "interface_dipole_eV": "How far joining raises the film's levels against the substrate's, from where a common vacuum level puts them.", "standard_errors": "Rough allowances for tied endings, a field in a slab, charge in r²SCAN's bands or a semimetal's gap on the k-mesh. They aren't statistical, and leave out the method's own error."}, "search": ["the learned potential PET-MAD, with D3's dispersion, relaxed 32 placings, and has a work of separation of 0.42 J/m² for this one", "Bi₂O₂Te ends, before relaxing and in one cell of its face, in Bi, O at 0.4 Å, Te at 1.3 Å, O at 2.3 Å", "RbDyO₂(0001) is made neutral by a partly filled outer plane, and ends, before relaxing and in 2 cells of its face, in Rb, O₂ at 2.1 Å", "the potential has no spin, and was given Y in place of Dy"], "other_endings": [], "bonding": "shortest distance across 3.09 Å (Rb–O, the film's atom first); contacts within 1.17 times their covalent radii and 0.7 Å of both atoms' shortest: Rb–O 1.3 per nm² at 3.09 Å, Rb–Bi 5.0 per nm² at 3.34–3.75 Å, Rb–Te 1.3 per nm² at 3.89 Å", "structure": {"cell_A": [[-5.97, -6.653, 0.0], [5.97, -6.653, 0.0], [0.0, 0.0, 57.6]], "symbols": "Bi O Te O Bi Bi O Te O Bi Bi O Te O Bi Bi O Te O Bi Bi O Te O Bi Bi O Te O Bi Bi O Te O Bi Bi O Te O Bi Bi O Te O Bi Bi O Te O Bi Bi O Te O Bi Bi O Te O Bi Bi O Te O Bi Bi O Te O Bi Bi O Te O Bi Bi O Te O Bi Bi O Te O Bi Bi O Te O Bi Rb O O Dy Dy O O Rb Rb O O Dy Dy O O Rb Rb O O Dy Dy O O Rb Rb O O Dy Dy O O Rb Rb O O Dy Dy O O Rb Rb O O Dy Dy O O Rb Rb O O Dy Dy O O Rb Rb O O Dy Dy O O Rb Rb O O Dy Dy O O Rb Rb O O Dy Dy O O Rb Rb O O Dy Dy O O Rb Rb O O Dy Dy O O Rb", "substrate_atoms": 90, "positions_from_the_learned_potential_A": [[-2.0, -5.15, 7.29], [-0.0, -4.01, 7.54], [3.98, -7.37, 8.22], [-1.99, -4.39, 9.33], [-0.0, -3.24, 9.57], [-1.99, -6.18, 10.88], [0.0, -4.95, 11.19], [3.98, -8.54, 12.13], [-1.99, -5.52, 13.08], [0.0, -4.34, 13.44], [-0.0, -0.63, 14.61], [0.0, -6.11, 14.98], [-1.99, -3.08, 15.92], [0.0, -0.05, 16.87], [0.0, -5.53, 17.24], [-0.0, -1.82, 18.4], [3.98, -7.3, 18.77], [-1.99, -4.27, 19.72], [0.0, -1.24, 20.67], [3.98, -6.72, 21.04], [-0.0, -3.01, 22.2], [3.98, -8.49, 22.57], [-1.99, -5.48, 23.58], [0.0, -2.39, 24.49], [4.0, -7.83, 24.73], [0.0, -4.08, 26.14], [-1.98, -2.96, 26.34], [-1.98, -6.59, 27.64], [0.02, -3.38, 28.21], [3.88, -8.88, 28.38], [1.98, -5.15, 7.29], [-1.99, -10.66, 7.54], [-3.98, -7.37, 8.22], [1.99, -4.39, 9.33], [-1.99, -9.89, 9.57], [1.99, -6.18, 10.88], [3.98, -4.95, 11.19], [-3.98, -8.54, 12.13], [1.99, -5.52, 13.08], [-1.99, -11.0, 13.44], [-1.99, -7.28, 14.61], [3.98, -6.11, 14.98], [1.99, -3.08, 15.92], [-1.99, -6.71, 16.87], [3.98, -5.53, 17.24], [-1.99, -8.47, 18.4], [-3.98, -7.3, 18.77], [1.99, -4.27, 19.72], [-1.99, -7.9, 20.67], [-3.98, -6.72, 21.04], [-1.99, -9.66, 22.2], [-3.98, -8.49, 22.57], [1.98, -5.48, 23.58], [-2.01, -9.04, 24.48], [-4.0, -7.83, 24.73], [-2.02, -10.77, 26.03], [1.99, -2.93, 26.36], [2.01, -6.62, 27.62], [-1.99, -10.04, 28.11], [-3.94, -8.83, 28.4], [-0.01, -11.81, 7.29], [1.99, -10.66, 7.54], [0.0, -7.37, 8.22], [-0.0, -11.05, 9.33], [1.99, -9.89, 9.57], [-0.0, -12.83, 10.88], [-3.98, -4.95, 11.19], [-0.0, -8.54, 12.13], [0.0, -12.17, 13.08], [1.99, -11.0, 13.44], [1.99, -7.28, 14.61], [-3.98, -6.11, 14.98], [0.0, -9.73, 15.92], [1.99, -6.71, 16.87], [-3.98, -5.53, 17.24], [1.99, -8.47, 18.4], [0.0, -7.3, 18.77], [-0.0, -10.92, 19.72], [1.99, -7.9, 20.67], [0.0, -6.72, 21.04], [1.99, -9.66, 22.2], [-0.0, -8.49, 22.57], [-0.01, -12.13, 23.56], [2.0, -9.04, 24.48], [0.0, -7.8, 24.7], [1.99, -10.79, 26.01], [-0.01, -9.64, 26.24], [-0.0, -13.29, 27.53], [1.97, -10.06, 28.09], [-0.04, -8.85, 28.22], [-0.44, -4.34, 50.31], [-2.22, -4.33, 48.37], [0.64, -6.0, 48.46], [1.73, -4.33, 47.35], [-1.28, -2.67, 47.2], [-0.23, -4.33, 46.05], [-3.28, -9.32, 46.1], [0.76, -6.0, 44.0], [-2.22, -4.33, 44.0], [-1.24, -6.0, 41.89], [1.75, -4.33, 41.89], [2.75, -9.32, 40.72], [-0.23, -4.33, 40.72], [0.77, -2.67, 39.55], [-2.22, -4.33, 39.55], [1.76, -4.33, 37.44], [-1.23, -6.0, 37.44], [-0.23, -4.32, 35.45], [2.83, -5.99, 35.41], [-2.2, -4.33, 34.1], [0.81, -2.68, 34.23], [1.76, -4.35, 33.12], [-1.12, -2.67, 33.0], [-0.01, -4.36, 31.05], [-0.44, -1.01, 50.31], [3.75, -7.66, 48.37], [0.64, -2.67, 48.46], [-4.23, -7.66, 47.35], [4.69, -6.0, 47.2], [-0.23, -1.01, 46.05], [-3.28, -6.0, 46.1], [0.76, -2.67, 44.0], [3.75, -7.66, 44.0], [-1.24, -2.67, 41.89], [-4.22, -7.66, 41.89], [2.75, -6.0, 40.72], [-0.23, -1.01, 40.72], [-5.2, -6.0, 39.55], [3.75, -7.66, 39.55], [-4.21, -7.66, 37.44], [-1.23, -2.67, 37.44], [-0.22, -1.02, 35.43], [-3.16, -9.32, 35.37], [3.77, -7.66, 34.13], [-5.15, -6.0, 34.25], [-4.2, -7.67, 33.06], [4.87, -6.0, 33.04], [-0.08, -0.97, 31.17], [-0.44, -10.99, 50.31], [3.75, -4.33, 48.37], [-5.33, -6.0, 48.46], [1.73, -10.99, 47.35], [-1.28, -9.32, 47.2], [-0.23, -10.99, 46.05], [2.69, -9.32, 46.1], [-5.21, -6.0, 44.0], [3.75, -4.33, 44.0], [4.73, -6.0, 41.89], [1.75, -10.99, 41.89], [-3.22, -9.32, 40.72], [-0.23, -10.99, 40.72], [0.77, -9.32, 39.55], [3.75, -4.33, 39.55], [1.76, -10.99, 37.44], [4.74, -6.0, 37.44], [-0.23, -10.99, 35.44], [-3.16, -6.01, 35.38], [3.77, -4.33, 34.1], [0.81, -9.33, 34.27], [1.76, -10.98, 33.12], [-1.09, -9.32, 33.01], [-0.03, -11.02, 31.07], [-0.44, -7.66, 50.31], [-2.22, -7.66, 48.37], [0.64, -9.32, 48.46], [1.73, -7.66, 47.35], [-1.28, -6.0, 47.2], [-0.23, -7.66, 46.05], [2.69, -6.0, 46.1], [0.76, -9.32, 44.0], [-2.22, -7.66, 44.0], [-1.24, -9.32, 41.89], [1.75, -7.66, 41.89], [-3.22, -6.0, 40.72], [-0.23, -7.66, 40.72], [0.77, -6.0, 39.55], [-2.22, -7.66, 39.55], [1.76, -7.66, 37.44], [-1.23, -9.32, 37.44], [-0.23, -7.67, 35.46], [2.82, -9.33, 35.4], [-2.2, -7.66, 34.1], [0.81, -5.99, 34.3], [1.77, -7.65, 33.17], [-1.09, -5.99, 33.06], [0.02, -7.56, 31.26]], "relaxed_positions_A": [[-2.0, -5.15, 7.29], [-0.0, -4.01, 7.54], [3.98, -7.37, 8.22], [-1.99, -4.39, 9.33], [-0.0, -3.24, 9.57], [-1.99, -6.18, 10.88], [0.0, -4.95, 11.19], [3.98, -8.54, 12.13], [-1.99, -5.52, 13.08], [0.0, -4.34, 13.44], [0.0, -0.63, 14.61], [0.0, -6.11, 14.98], [-1.99, -3.08, 15.92], [0.0, -0.05, 16.87], [0.0, -5.53, 17.24], [0.0, -1.82, 18.4], [3.98, -7.3, 18.77], [-1.99, -4.27, 19.72], [0.0, -1.24, 20.67], [3.98, -6.72, 21.04], [0.0, -3.01, 22.2], [3.98, -8.49, 22.57], [-1.99, -5.49, 23.53], [-0.0, -2.42, 24.47], [3.99, -7.85, 24.75], [-0.0, -4.12, 26.17], [-1.99, -2.97, 26.35], [-1.99, -6.65, 27.52], [-0.0, -3.4, 28.2], [3.9, -8.88, 28.39], [1.98, -5.15, 7.29], [-1.99, -10.66, 7.54], [-3.98, -7.37, 8.22], [1.99, -4.39, 9.33], [-1.99, -9.89, 9.57], [1.99, -6.18, 10.88], [3.98, -4.95, 11.19], [-3.98, -8.54, 12.13], [1.99, -5.52, 13.08], [-1.99, -11.0, 13.44], [-1.99, -7.28, 14.61], [3.98, -6.11, 14.98], [1.99, -3.08, 15.92], [-1.99, -6.71, 16.87], [3.98, -5.53, 17.24], [-1.99, -8.47, 18.4], [-3.98, -7.3, 18.77], [1.99, -4.27, 19.72], [-1.99, -7.9, 20.67], [-3.98, -6.72, 21.04], [-1.99, -9.66, 22.2], [-3.98, -8.49, 22.57], [1.98, -5.49, 23.53], [-2.01, -9.07, 24.47], [-4.0, -7.85, 24.74], [-2.01, -10.81, 26.06], [1.98, -2.96, 26.36], [1.99, -6.65, 27.52], [-1.99, -10.07, 28.1], [-3.92, -8.88, 28.4], [-0.01, -11.81, 7.29], [1.99, -10.66, 7.54], [0.0, -7.37, 8.22], [-0.0, -11.05, 9.33], [1.99, -9.89, 9.57], [-0.0, -12.83, 10.88], [-3.98, -4.95, 11.19], [0.0, -8.54, 12.13], [0.0, -12.17, 13.08], [1.99, -11.0, 13.44], [1.99, -7.28, 14.61], [-3.98, -6.11, 14.98], [0.0, -9.73, 15.92], [1.99, -6.71, 16.87], [-3.98, -5.53, 17.24], [1.99, -8.47, 18.4], [0.0, -7.3, 18.77], [0.0, -10.92, 19.72], [1.99, -7.9, 20.67], [0.0, -6.72, 21.04], [1.99, -9.66, 22.2], [0.0, -8.49, 22.57], [-0.0, -12.14, 23.52], [2.0, -9.07, 24.47], [-0.0, -7.83, 24.72], [2.0, -10.81, 26.05], [-0.01, -9.67, 26.26], [-0.0, -13.33, 27.47], [1.98, -10.07, 28.1], [-0.01, -8.87, 28.24], [-0.42, -4.33, 50.38], [-2.21, -4.32, 48.43], [0.66, -5.98, 48.53], [1.75, -4.32, 47.42], [-1.26, -2.66, 47.26], [-0.21, -4.32, 46.12], [-3.27, -9.31, 46.17], [0.78, -5.99, 44.06], [-2.21, -4.32, 44.06], [-1.22, -5.99, 41.96], [1.76, -4.32, 41.96], [2.77, -9.31, 40.79], [-0.22, -4.32, 40.79], [0.78, -2.66, 39.61], [-2.2, -4.32, 39.61], [1.77, -4.32, 37.51], [-1.21, -5.99, 37.51], [-0.23, -4.31, 35.45], [2.83, -5.98, 35.4], [-2.19, -4.32, 34.14], [0.82, -2.66, 34.3], [1.76, -4.33, 33.14], [-1.1, -2.65, 33.03], [-0.02, -4.34, 31.14], [-0.42, -1.0, 50.38], [3.76, -7.65, 48.43], [0.66, -2.66, 48.53], [-4.22, -7.65, 47.42], [4.71, -5.98, 47.26], [-0.21, -0.99, 46.12], [-3.27, -5.98, 46.17], [0.78, -2.66, 44.06], [3.76, -7.65, 44.06], [-1.22, -2.66, 41.96], [-4.21, -7.65, 41.96], [2.77, -5.98, 40.79], [-0.22, -1.0, 40.79], [-5.18, -5.98, 39.61], [3.77, -7.65, 39.61], [-4.2, -7.65, 37.51], [-1.21, -2.66, 37.51], [-0.22, -1.0, 35.45], [-3.15, -9.31, 35.38], [3.78, -7.65, 34.16], [-5.15, -5.98, 34.31], [-4.2, -7.65, 33.13], [4.88, -5.99, 33.05], [-0.04, -0.97, 31.25], [-0.42, -10.98, 50.38], [3.76, -4.32, 48.43], [-5.31, -5.98, 48.53], [1.75, -10.97, 47.42], [-1.26, -9.31, 47.26], [-0.21, -10.97, 46.12], [2.7, -9.31, 46.17], [-5.19, -5.99, 44.06], [3.76, -4.32, 44.06], [4.75, -5.99, 41.96], [1.76, -10.97, 41.96], [-3.2, -9.31, 40.79], [-0.22, -10.97, 40.79], [0.78, -9.31, 39.61], [3.77, -4.32, 39.61], [1.77, -10.97, 37.51], [4.76, -5.99, 37.51], [-0.23, -10.98, 35.45], [-3.14, -5.98, 35.39], [3.78, -4.32, 34.14], [0.82, -9.32, 34.32], [1.76, -10.97, 33.14], [-1.09, -9.31, 33.04], [-0.02, -11.0, 31.17], [-0.42, -7.65, 50.38], [-2.21, -7.65, 48.43], [0.66, -9.31, 48.53], [1.75, -7.65, 47.42], [-1.26, -5.98, 47.26], [-0.21, -7.65, 46.12], [2.7, -5.98, 46.17], [0.78, -9.31, 44.06], [-2.21, -7.65, 44.06], [-1.22, -9.31, 41.96], [1.76, -7.65, 41.96], [-3.2, -5.98, 40.79], [-0.22, -7.65, 40.79], [0.78, -5.98, 39.61], [-2.2, -7.65, 39.61], [1.77, -7.65, 37.51], [-1.21, -9.31, 37.51], [-0.23, -7.65, 35.46], [2.83, -9.31, 35.39], [-2.2, -7.65, 34.16], [0.82, -5.98, 34.34], [1.77, -7.64, 33.17], [-1.09, -5.98, 33.07], [-0.01, -7.57, 31.31]], "largest_force_eV_per_A": 0.043}, "notes_on_the_results": {"warnings": ["The slab of Bi₂O₂Te carries a field, by which its levels are put 0.13 eV lower at the interface than in its middle. The values are less sure for that.", "Spin–orbit coupling may close or invert Bi₂O₂Te's gap, so its edges may be out by a few tenths of an eV.", "In the slab of RbDyO₂, the elements' potentials have shifted from the bulk's by amounts that differ by 0.28 eV, and their mean places its edges.", "Alone, the slab of RbDyO₂ has states deep in its gap, as a face that isn't fully reconstructed does. Its bare levels, the dipole and the work may therefore be far from a real surface's, and so may the line-up where the crystals hardly bond.", "In r²SCAN's narrower gaps the two crystals' bands overlap, so charge that passes between them may make the offsets too small.", "The comparison with measurements had no search of the whole zone, and took every spin–orbit shift from r²SCAN, so it doesn't test how the edges of Bi₂O₂Te are found here."]}, "run_times": ["structure search with the learned potential PET-MAD and D3 (186 atoms): 191 s on 16 vCPUs (Intel Xeon).", "r²SCAN+rVV10 potentials and edges of a bulk crystal in our DFT code, 2 runs (4 to 5 atoms): 5 to 6 s each on 16 vCPUs (AMD EPYC, Intel Xeon).", "HSE06 band edges of a bulk crystal in our DFT code (5 atoms): 6 s on 16 vCPUs (AMD EPYC).", "HSE06 band edges of a bulk crystal in our DFT code (4 atoms): 16 s on 16 vCPUs (AMD EPYC).", "r²SCAN+rVV10 relaxation of a slab in our DFT code, 3 runs (90 to 186 atoms): 99 to 928 s each on 16 vCPUs (Intel Xeon).", "r²SCAN+rVV10 single point of a slab in our DFT code (186 atoms): 703 s on 60 vCPUs (Intel Xeon).", "r²SCAN+rVV10 single point of a slab in our DFT code, 2 runs (90 to 96 atoms): 92 to 201 s each on 16 vCPUs (Intel Xeon).", "HSE06 band edges of Bi₂O₂Te, at listed points and over the zone, in our DFT code (5 atoms): 12 s on 16 vCPUs (AMD EPYC).", "HSE06 band edges of Bi₂O₂Te over the zone, without and with spin–orbit coupling, each started from r²SCAN, in our DFT code (5 atoms): 234 s on 16 vCPUs (Intel Xeon).", "HSE06 band edges of RbDyO₂, at listed points and over the zone, in our DFT code (4 atoms): 9 s on 16 vCPUs (Intel Xeon)."]}